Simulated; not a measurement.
{"series": "Diffusion of Sn in place of Ru, with one Ru vacancy, along grain boundaries of RuAl (CsCl type)", "what_changes": "the boundary", "about": "These values are gathered from the members' own records, and the series may have further members that aren't given here. A pair of members is compared in the methods that have both. The methods disagree on it if two put it in opposite orders, each by more than any stated margin, and it's otherwise too close to tell if one is within that margin. Signs are counted likewise. A percentage is null where the mean size is within the margin. Agreement between methods doesn't show that they're right.", "quantities": [{"quantity": "migration barrier in the easiest direction, in eV", "methods_and_checks": ["r²SCAN forms and saddles in the DFT code, from a learned potential's search, with the other methods as single points on those structures, scaled to their own lattices. They're at 0 K, with one defect in a small periodic cell. Each migration barrier counts from the lowest state in its own cell, so a boundary that binds the mover can have a higher one than the crystal and still carry more. A migration barrier leaves out the cost of forming the defect. Antisites weren't sought beside a guest, while one of the host's own defects stands for any small group that was found with that atom less or more. Too few measurements could be compared to pass or fail our migration barriers in conducting compounds. The mean error of r²SCAN was 1.56 eV for 3 loosely measured activation energies of guests in films of TiN (205% of their size, with all of ours too high). Such measurements disagree widely, and a film may have open gaps between its grains."], "members": [{"member": "Σ3 (112)[1-10] symmetric tilt boundary", "note": "For Sn in place of Ru, with one Ru vacancy, at the boundary: in this narrow cell it can travel through its periodic image, by a closed row of displaced atoms or by leaving a part of itself behind, which is no lone defect's route. Such forms, and the hops whose proposed paths do so, were set aside. ", "r²SCAN": 2.62, "PBEsol": 2.67, "RPBE": 2.42}, {"member": "Σ5 (310)[001] symmetric tilt boundary", "note": "For Sn in place of Ru, with one Ru vacancy, at the boundary: in this narrow cell it can travel through its periodic image, by a closed row of displaced atoms or by leaving a part of itself behind, which is no lone defect's route. Such forms, and the hops whose proposed paths do so, were set aside. ", "r²SCAN": 2.73, "PBEsol": 2.95, "RPBE": 2.66}, {"member": "Σ3 (111)[1-10] symmetric tilt boundary", "note": "For Sn in place of Ru, with one Ru vacancy, at the boundary: its route along [1-10] passes a form with an atom on another element's site, and such routes weren't sought systematically.", "r²SCAN": 2.89, "PBEsol": 3.07, "RPBE": 2.8}], "agreement": {"margin": 0.05, "all methods": {"on_each_member's_sign": {"agree": 3, "disagree": 0}, "on_each_pair's_order": {"agree": 3, "disagree": 0}}, "PBEsol against r²SCAN": {"on_each_member's_sign": {"agree": 3, "disagree": 0}, "on_each_pair's_order": {"agree": 3, "disagree": 0}, "mean_difference": 0.15, "mean_absolute_difference_as_percent_of_the_mean_size": 5.5, "mean_absolute_difference_in_changes_between_members_as_percent_of_their_mean_size": 63.0}, "RPBE against r²SCAN": {"on_each_member's_sign": {"agree": 3, "disagree": 0}, "on_each_pair's_order": {"agree": 3, "disagree": 0}, "mean_difference": -0.12, "mean_absolute_difference_as_percent_of_the_mean_size": 4.4, "mean_absolute_difference_in_changes_between_members_as_percent_of_their_mean_size": 48.1}}}, {"quantity": "segregation energy of the lowest state, in eV (negative where it's bound)"}, {"quantity": "migration barrier in the easiest direction less the perfect crystal's, in eV", "methods_and_checks": ["r²SCAN forms and saddles in the DFT code, from a learned potential's search, with the other methods as single points on those structures, scaled to their own lattices. They're at 0 K, with one defect in a small periodic cell. Each migration barrier counts from the lowest state in its own cell, so a boundary that binds the mover can have a higher one than the crystal and still carry more. A migration barrier leaves out the cost of forming the defect. Antisites weren't sought beside a guest, while one of the host's own defects stands for any small group that was found with that atom less or more. Too few measurements could be compared to pass or fail our migration barriers in conducting compounds. The mean error of r²SCAN was 1.56 eV for 3 loosely measured activation energies of guests in films of TiN (205% of their size, with all of ours too high). Such measurements disagree widely, and a film may have open gaps between its grains."]}, {"quantity": "activation energy of that mover's dilute flux in the easiest direction less the perfect crystal's, in eV (with the segregation energy counted)", "methods_and_checks": ["r²SCAN forms and saddles in the DFT code, from a learned potential's search, with the other methods as single points on those structures, scaled to their own lattices. They're at 0 K, with one defect in a small periodic cell. Each migration barrier counts from the lowest state in its own cell, so a boundary that binds the mover can have a higher one than the crystal and still carry more. A migration barrier leaves out the cost of forming the defect. Antisites weren't sought beside a guest, while one of the host's own defects stands for any small group that was found with that atom less or more. Too few measurements could be compared to pass or fail our migration barriers in conducting compounds. The mean error of r²SCAN was 1.56 eV for 3 loosely measured activation energies of guests in films of TiN (205% of their size, with all of ours too high). Such measurements disagree widely, and a film may have open gaps between its grains. "]}]}